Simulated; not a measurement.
{"material": "Imm2 Cu₂GeTe₃(010) on R-3m CuAlO₂(01-12)", "family": "metals on semiconductors and insulators", "design": {"substrate": "CuAlO2", "film": "Cu2GeTe3", "fit": 1}, "method": "One abrupt interface between two stoichiometric slabs in vacuum, at 0 K, with the film strained to the substrate. Indices are on the axes of each space group's standard setting. Each crystal was relaxed beforehand in r²SCAN+rVV10 in VASP. The learned potential PET-MAD ranked its faces and endings, and with D3 chose the arrangement, and but for magnetic metals and some other magnets set the film's thinning and inner displacements and each slab's far face, which DFT holds as they are. r²SCAN+rVV10 in our DFT code (PAW, 480 eV, dipole correction) relaxed up to 6 Å on each side of the interface, and the same atoms of each slab alone, for up to three pairs of endings. The values are those of the pair with the highest work of separation less the cost of its two cuts, which is the potential's less what the bare slabs gain in DFT. Band edges are those of the unstrained bulk crystals in HSE06, plus any spin–orbit shift from r²SCAN in VASP, lined up by the atoms' potentials in each slab's middle, and followed to the interface along any field there.", "check_against_measurements": {"summary": "The barriers were compared with published measurements on 249 pairs, whatever face was measured and with a pair's two barriers related by its measured gap, and were 0.45 eV off for electrons and 0.53 for holes (root mean square), with the largest misses on wide gaps. Their differences between two substrates under one metal beat predicting none, though for electrons only narrowly without the gaps of over 5 eV, but those between two metals on one substrate didn't: they were 0.44 eV off against 0.38, though 70% of those measured at 0.2 eV or more had the right sign. The works were compared with those of 62 pairs, mostly from liquid drops on ceramics or glass and then raised by 28% (the median by which the solid metals' calculated surface energies exceed their liquids' measured surface tensions), and were 0.76 J/m² too high on average, most of all on nitrides, SiC and diamond, and their differences were worse than predicting none (1.04 against 0.54 J/m²). The dipole is unchecked. Where two metals' barriers were calculated to differ by 0.65 eV or more, the measured difference was typically a third of that, so a ranking of metals is the calculation's, and may not hold in real contacts. The 25 electron barriers that were calculated at 0.6 eV or less, with 1.5 eV or more for holes, were 0.5 eV too low on average. About a fifth of the library was added after this comparison: most of its magnets, ordered alloys and semimetals, every crystal of over 24 atoms, and those with Pr, Nd or a noble gas. Eleven electron barriers with those metals, seven of them Cr's, were then 0.77 eV off, or 0.43 without Cr on BN, which was 2.2 eV too low. Three more were stopped unfinished.", "properties": {"electron barrier": {"bar": "missed, with an error in a change of substrate of 0.63 eV, against a bar of 0.40 and 1.31 for predicting no change", "least_change_taken_as_resolved": "0.65 eV"}, "hole barrier": {"bar": "missed, with an error in a change of substrate of 0.80 eV, against a bar of 0.40 and 1.71 for predicting no change", "least_change_taken_as_resolved": "0.8 eV"}}, "failed": {"a barrier's change between two metals on one substrate": "an error of 0.44 eV, against a bar of 0.40 and 0.38 for predicting no change", "work of separation": "an error in a change of 1.04 J/m², against a bar of 0.45 and 0.54 for predicting no change"}}, "known_limit": "Against measurements of liquid metals on crystals with a gap, this method's works of separation did worse than predicting no change. They are those of ideal, clean faces, and can be many times the measured ones, above all on diamond, SiC and nitrides. Our DFT code often warns that a k-mesh, which is shifted off Γ, lacks the crystal's symmetry. For 107 bulk crystals with that warning, the HSE06 gaps were within 0.1 eV of VASP's. Its effect on the slabs is untested.", "warnings": ["Nothing tests how far the two crystals would react in time, or whether this interface could be grown. Other faces, endings or oxygen contents can give very different values."], "substrate": {"formula": "CuAlO2", "space_group": "R-3m", "lattice_lengths_A": [2.834, 2.834, 16.945], "face": "(01-12)", "cells_in_the_ending": 1, "outer_planes_before_relaxing": "O, CuAl at 0.5 Å, O at 1.0 Å, O at 2.4 Å", "on_the_relaxed_bare_face": "each element's outermost atom lies at a depth of 0.0 Å for O, 0.5 Å for Cu and 0.6 Å for Al", "hse06_gap_eV": 3.5, "r2scan_rvv10_gap_without_spin_orbit_coupling_eV": 2.24, "spin_orbit_coupling_included": true, "bare_ionisation_energy_eV": 5.93, "bare_electron_affinity_eV": 2.43}, "film": {"formula": "Cu2GeTe3", "space_group": "Imm2", "lattice_lengths_A": [4.28, 12.592, 5.886], "face": "(010)", "cells_in_the_ending": 1, "outer_planes_before_relaxing": "CuTe, GeTe at 2.2 Å", "on_the_relaxed_bare_face": "each element's outermost atom lies at a depth of 0.0 Å for Te, 0.7 Å for Cu and 2.3 Å for Ge", "note": "The lattice lengths are the unstrained crystal's, and the bare levels the strained film's.", "bare_work_function_eV": 4.6}, "fit": "2 cells of Cu₂GeTe₃(010) on 3 of CuAlO₂(01-12), with [001] along [01-1-1], in 50.0 Å² and 120 atoms; the film is strained by −0.1% and −0.7% in the plane and +0.3% along its normal", "values": {"electron_barrier_eV": 1.95, "hole_barrier_eV": 1.55, "work_of_separation_J_per_m2": 0.66, "shortest_distance_across_A": 2.18, "interface_dipole_eV": 0.23}, "standard_errors": {}, "definitions": {"electron_barrier_eV": "The substrate's conduction edge less the Fermi level.", "hole_barrier_eV": "The Fermi level less the substrate's valence edge.", "work_of_separation_J_per_m2": "The energy to part the interface into two relaxed slabs, with the film still strained.", "shortest_distance_across_A": "The shortest distance between an atom of the substrate and one of the film.", "interface_dipole_eV": "How far joining raises the film's levels against the substrate's, from where a common vacuum level puts them."}, "search": ["the learned potential PET-MAD, with D3's dispersion, relaxed 32 placings, and has a work of separation of 0.68 J/m² for this one", "CuAlO₂ ends, before relaxing and in one cell of its face, in O, CuAl at 0.5 Å, O at 1.0 Å, O at 2.4 Å", "Cu₂GeTe₃ ends, before relaxing and in one cell of its face, in CuTe, GeTe at 2.2 Å"], "other_endings": [], "bonding": "shortest distance across 2.18 Å (Cu–O, the film's atom first); contacts within 1.17 times their covalent radii and 0.7 Å of both atoms' shortest: Cu–O 2.0 per nm² at 2.18 Å, Cu–Cu 6.0 per nm² at 2.52–2.88 Å, Te–Cu 4.0 per nm² at 2.85 Å", "structure": {"cell_A": [[0.0, 5.881, 0.0], [-8.503, 0.0, 0.0], [0.0, 0.0, 43.2]], "symbols": "O Cu Al O O Cu Al O O Cu Al O O Cu Al O O Cu Al O O Cu Al O O Cu Al O O Cu Al O O Cu Al O O Cu Al O O Cu Al O O Cu Al O O Cu Al O O Cu Al O O Cu Al O O Cu Al O O Cu Al O O Cu Al O O Cu Al O O Cu Al O O Cu Al O O Cu Al O O Cu Al O O Cu Al O Te Cu Ge Te Cu Te Te Cu Ge Te Cu Te Te Cu Ge Te Cu Te Te Cu Ge Te Cu Te", "substrate_atoms": 96, "positions_from_the_learned_potential_A": [[-4.25, 2.82, 6.5], [-4.25, 1.03, 6.99], [-5.67, 3.79, 7.07], [-4.25, 5.09, 7.41], [-5.67, 3.54, 8.9], [-5.67, 1.75, 9.37], [-4.25, 4.71, 9.34], [-5.67, 5.85, 9.85], [-4.25, 4.25, 11.2], [-4.25, 2.47, 11.71], [-5.67, 5.41, 11.71], [-4.25, 0.68, 12.23], [-5.67, 4.94, 13.55], [-5.67, 3.15, 14.07], [-4.25, 0.21, 14.07], [-5.67, 1.36, 14.58], [-4.25, 5.62, 15.91], [-4.25, 3.83, 16.42], [-5.67, 0.89, 16.42], [-4.25, 2.04, 16.94], [-5.67, 0.42, 18.26], [-5.67, 4.51, 18.78], [-4.25, 1.57, 18.78], [-5.68, 2.73, 19.29], [-4.25, 1.13, 20.62], [-4.25, 5.23, 21.1], [-5.67, 2.27, 21.14], [-4.25, 3.45, 21.57], [-5.64, 1.84, 22.99], [-5.61, 0.02, 23.53], [-4.25, 3.13, 23.4], [-5.65, 4.1, 24.0], [-1.42, 2.82, 6.5], [-1.42, 1.03, 6.99], [-2.83, 3.79, 7.07], [-1.42, 5.09, 7.41], [-2.84, 3.54, 8.9], [-2.83, 1.75, 9.37], [-1.42, 4.71, 9.34], [-2.83, 5.85, 9.85], [-1.42, 4.25, 11.2], [-1.42, 2.47, 11.71], [-2.83, 5.41, 11.71], [-1.42, 0.68, 12.23], [-2.83, 4.94, 13.55], [-2.83, 3.15, 14.07], [-1.42, 0.21, 14.07], [-2.83, 1.36, 14.58], [-1.42, 5.62, 15.91], [-1.42, 3.83, 16.42], [-2.83, 0.89, 16.42], [-1.42, 2.04, 16.94], [-2.83, 0.42, 18.26], [-2.83, 4.51, 18.78], [-1.42, 1.57, 18.78], [-2.83, 2.73, 19.29], [-1.41, 1.12, 20.64], [-1.41, 5.22, 21.15], [-2.83, 2.27, 21.14], [-1.41, 3.44, 21.65], [-2.87, 1.84, 22.99], [-2.89, 0.02, 23.53], [-1.44, 3.07, 23.51], [-2.85, 4.1, 24.0], [-7.09, 2.82, 6.5], [-7.09, 1.03, 6.99], [-0.0, 3.79, 7.07], [-7.09, 5.09, 7.41], [-0.0, 3.54, 8.9], [-8.5, 1.75, 9.37], [-7.09, 4.71, 9.34], [-0.0, 5.85, 9.85], [-7.09, 4.25, 11.2], [-7.09, 2.47, 11.71], [0.0, 5.41, 11.71], [-7.09, 0.68, 12.23], [-8.5, 4.94, 13.55], [0.0, 3.15, 14.07], [-7.09, 0.21, 14.07], [0.0, 1.36, 14.58], [-7.09, 5.62, 15.91], [-7.09, 3.83, 16.42], [-8.5, 0.89, 16.42], [-7.09, 2.04, 16.94], [0.0, 0.42, 18.26], [0.0, 4.51, 18.78], [-7.09, 1.57, 18.78], [-8.5, 2.73, 19.3], [-7.09, 1.12, 20.64], [-7.09, 5.22, 21.15], [-0.0, 2.28, 21.16], [-7.09, 3.44, 21.65], [-8.5, 1.85, 23.05], [-8.5, 0.01, 23.47], [-7.07, 3.07, 23.51], [-0.0, 4.1, 24.11], [-0.02, 4.22, 36.7], [-6.4, 3.08, 36.01], [-0.02, 5.44, 34.43], [-6.39, 1.2, 34.38], [-6.39, 2.67, 32.3], [-0.01, 4.04, 32.22], [-6.35, 1.09, 30.3], [-0.01, 5.65, 30.23], [-6.4, 2.53, 28.15], [-0.01, 4.18, 28.13], [-8.5, 5.38, 25.93], [-1.97, 1.17, 25.95], [-4.27, 4.22, 36.7], [-2.14, 3.08, 36.01], [-4.27, 5.44, 34.43], [-2.14, 1.2, 34.38], [-2.14, 2.67, 32.3], [-4.26, 4.04, 32.22], [-2.17, 1.1, 30.29], [-4.26, 5.53, 30.12], [-2.12, 2.53, 28.15], [-4.26, 4.19, 27.94], [-4.25, 0.12, 26.02], [-6.53, 1.17, 25.94]], "relaxed_positions_A": [[-4.25, 2.82, 6.5], [-4.25, 1.03, 6.99], [-5.67, 3.79, 7.07], [-4.25, 5.09, 7.41], [-5.67, 3.54, 8.9], [-5.67, 1.75, 9.37], [-4.25, 4.71, 9.34], [-5.67, 5.85, 9.85], [-4.25, 4.25, 11.2], [-4.25, 2.47, 11.71], [-5.67, 5.41, 11.71], [-4.25, 0.68, 12.23], [-5.67, 4.94, 13.55], [-5.67, 3.15, 14.07], [-4.25, 0.21, 14.07], [-5.67, 1.36, 14.58], [-4.25, 5.62, 15.91], [-4.25, 3.83, 16.42], [-5.67, 0.89, 16.42], [-4.25, 2.04, 16.94], [-5.67, 0.42, 18.26], [-5.67, 4.51, 18.78], [-4.25, 1.57, 18.78], [-5.67, 2.73, 19.29], [-4.25, 1.12, 20.62], [-4.25, 5.23, 21.1], [-5.67, 2.27, 21.14], [-4.25, 3.44, 21.58], [-5.64, 1.83, 22.99], [-5.61, 0.01, 23.5], [-4.25, 3.12, 23.39], [-5.65, 4.09, 23.99], [-1.42, 2.82, 6.5], [-1.42, 1.03, 6.99], [-2.83, 3.79, 7.07], [-1.42, 5.09, 7.41], [-2.84, 3.54, 8.9], [-2.83, 1.75, 9.37], [-1.42, 4.71, 9.34], [-2.83, 5.85, 9.85], [-1.42, 4.25, 11.2], [-1.42, 2.47, 11.71], [-2.83, 5.41, 11.71], [-1.42, 0.68, 12.23], [-2.83, 4.94, 13.55], [-2.83, 3.15, 14.07], [-1.42, 0.21, 14.07], [-2.83, 1.36, 14.58], [-1.42, 5.62, 15.91], [-1.42, 3.83, 16.42], [-2.83, 0.89, 16.42], [-1.42, 2.04, 16.94], [-2.83, 0.42, 18.26], [-2.83, 4.51, 18.78], [-1.42, 1.57, 18.78], [-2.83, 2.73, 19.29], [-1.41, 1.12, 20.64], [-1.41, 5.22, 21.15], [-2.83, 2.27, 21.14], [-1.41, 3.43, 21.65], [-2.86, 1.83, 22.99], [-2.89, 0.01, 23.5], [-1.44, 3.06, 23.5], [-2.85, 4.09, 23.99], [-7.09, 2.82, 6.5], [-7.09, 1.03, 6.99], [-0.0, 3.79, 7.07], [-7.09, 5.09, 7.41], [-0.0, 3.54, 8.9], [-8.5, 1.75, 9.37], [-7.09, 4.71, 9.34], [-0.0, 5.85, 9.85], [-7.09, 4.25, 11.2], [-7.09, 2.47, 11.71], [0.0, 5.41, 11.71], [-7.09, 0.68, 12.23], [-8.5, 4.94, 13.55], [0.0, 3.15, 14.07], [-7.09, 0.21, 14.07], [0.0, 1.36, 14.58], [-7.09, 5.62, 15.91], [-7.09, 3.83, 16.42], [-8.5, 0.89, 16.42], [-7.09, 2.04, 16.94], [0.0, 0.42, 18.26], [0.0, 4.51, 18.78], [-7.09, 1.57, 18.78], [-8.5, 2.73, 19.3], [-7.09, 1.12, 20.64], [-7.09, 5.22, 21.15], [-0.0, 2.27, 21.16], [-7.09, 3.43, 21.65], [-8.5, 1.84, 23.04], [-8.5, -0.0, 23.46], [-7.07, 3.06, 23.5], [-0.0, 4.09, 24.1], [-0.01, 4.22, 36.71], [-6.39, 3.08, 36.03], [-0.01, 5.43, 34.45], [-6.39, 1.2, 34.39], [-6.38, 2.66, 32.31], [-0.01, 4.04, 32.24], [-6.35, 1.08, 30.32], [-0.01, 5.65, 30.24], [-6.4, 2.51, 28.16], [-0.01, 4.19, 28.15], [-8.51, 5.32, 25.91], [-1.96, 1.14, 25.94], [-4.27, 4.22, 36.71], [-2.14, 3.08, 36.03], [-4.26, 5.43, 34.45], [-2.14, 1.2, 34.39], [-2.13, 2.66, 32.31], [-4.26, 4.04, 32.24], [-2.17, 1.08, 30.32], [-4.26, 5.53, 30.14], [-2.11, 2.51, 28.16], [-4.26, 4.2, 27.95], [-4.25, 0.1, 26.03], [-6.54, 1.14, 25.94]], "largest_force_eV_per_A": 0.032}, "run_times": ["structure search with the learned potential PET-MAD and D3 (120 atoms): 177 s on 16 vCPUs (AMD EPYC).", "r²SCAN+rVV10 potentials and edges of a bulk crystal in our DFT code (4 atoms): 5 s on 16 vCPUs (AMD EPYC).", "HSE06 band edges of a bulk crystal in our DFT code (4 atoms): 6 s on 16 vCPUs (AMD EPYC).", "r²SCAN+rVV10 relaxation of a slab in our DFT code, 3 runs (24 to 120 atoms): 27 to 91 s each on 16 vCPUs (AMD EPYC).", "r²SCAN+rVV10 single point of a slab in our DFT code, 3 runs (24 to 120 atoms): 60 to 398 s each on 16 vCPUs (Intel Xeon)."]}